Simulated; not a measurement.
{"material": "Fd-3m MgAl₂O₄(110) on F-43m InP(110)", "family": "junctions of semiconductors and insulators", "design": {"substrate": "InP", "film": "MgAl2O4", "fit": 1}, "method": "One abrupt interface between two stoichiometric slabs in vacuum, at 0 K, with the film strained to the substrate. Indices are on the axes of each space group's standard setting. Each crystal was relaxed beforehand in r²SCAN+rVV10 in VASP. The learned potential PET-MAD ranked its faces and endings, and with D3 chose the arrangement, and but for magnetic metals and some other magnets set the film's thinning and inner displacements and each slab's far face, which DFT holds as they are. r²SCAN+rVV10 in our DFT code (PAW, 480 eV, dipole correction) relaxed up to 6 Å on each side of the interface, and the same atoms of each slab alone, for up to three pairs of endings. The values are those of the pair with the highest work of separation less the cost of its two cuts, which is the potential's less what the bare slabs gain in DFT. Band edges are those of the unstrained bulk crystals in HSE06, plus any spin–orbit shift from r²SCAN in VASP, lined up by the atoms' potentials in each slab's middle, and followed to the interface along any field there.", "check_against_measurements": {"summary": "The valence offsets were compared with published measurements on 103 pairs, whatever face was measured, and the conduction offsets on 40, many of them derived from measured gaps. They were 0.91 and 0.93 eV off (root mean square). Half of the valence offsets were within 0.38 eV, but 19 missed by over 1 eV, and the worst by 3.9 eV. Sorted afterwards, those with a face that is said to be made neutral by a partly filled plane, or with a warning of a field, did no better than predicting no change, and those with a gap of over 6 eV were about 1.2 eV off. The work and the dipole are unchecked. About a fifth of the library was added after this comparison: most of its magnets, ordered alloys and semimetals, every crystal of over 24 atoms, and those with Pr, Nd or a noble gas.", "properties": {"valence offset": {"bar": "missed, with a mean error in a change of 0.92 eV, against a bar of 0.35 and 1.76 for predicting no change", "least_change_taken_as_resolved": "0.95 eV"}, "conduction offset": {"bar": "missed, with a mean error in a change of 0.70 eV, against a bar of 0.35 and 1.42 for predicting no change", "least_change_taken_as_resolved": "0.95 eV"}}}, "known_limit": "Our DFT code often warns that a k-mesh, which is shifted off Γ, lacks the crystal's symmetry. For 107 bulk crystals with that warning, the HSE06 gaps were within 0.1 eV of VASP's. Its effect on the slabs is untested.", "warnings": ["Nothing tests how far the two crystals would react in time, or whether this interface could be grown. Other faces, endings or oxygen contents can give very different values."], "caution": "Some of these results are doubtful; see the notes after them.", "substrate": {"formula": "InP", "space_group": "F-43m", "lattice_lengths_A": [5.886, 5.886, 5.886], "face": "(110)", "cells_in_the_ending": 1, "outer_planes_before_relaxing": "InP, InP at 2.1 Å", "on_the_relaxed_bare_face": "each element's outermost atom lies at a depth of 0.0 Å for P and 0.7 Å for In", "hse06_gap_eV": 1.38, "r2scan_rvv10_gap_without_spin_orbit_coupling_eV": 1.06, "spin_orbit_coupling_included": true, "bare_ionisation_energy_eV": 5.62, "bare_electron_affinity_eV": 4.23}, "film": {"formula": "MgAl2O4", "space_group": "Fd-3m", "lattice_lengths_A": [8.062, 8.062, 8.062], "face": "(110)", "cells_in_the_ending": 1, "outer_planes_before_relaxing": "AlO, O at 0.3 Å, Mg₂Al₂O₄ at 1.6 Å, Al₂O₂ at 2.9 Å (the cut goes through a plane of Al₂O₂, and leaves it partly filled, with AlO)", "on_the_relaxed_bare_face": "each element's outermost atom lies at a depth of 0.0 Å for O, 0.4 Å for Al and 1.3 Å for Mg", "note": "The lattice lengths are the unstrained crystal's, and the bare levels the strained film's.", "hse06_gap_eV": 7.27, "r2scan_rvv10_gap_without_spin_orbit_coupling_eV": 6.22, "spin_orbit_coupling_included": false, "bare_ionisation_energy_eV": 8.63, "bare_electron_affinity_eV": 1.36}, "fit": "1 cell of MgAl₂O₄(110) on 2 of InP(110), with [1-10] along [001], in 49.0 Å² and 142 atoms; the film is strained by +3.2% and +3.2% in the plane and −1.5% along its normal", "values": {"valence_offset_eV": -3.41, "conduction_offset_eV": 2.48, "work_of_separation_J_per_m2": 1.11, "shortest_distance_across_A": 2.16, "interface_dipole_eV": -0.39, "alignment": "straddling (type I), with the lower conduction edge in InP and the higher valence edge in InP"}, "standard_errors": {}, "definitions": {"valence_offset_eV": "The film's valence edge less the substrate's.", "conduction_offset_eV": "The film's conduction edge less the substrate's.", "work_of_separation_J_per_m2": "The energy to part the interface into two relaxed slabs, with the film still strained.", "shortest_distance_across_A": "The shortest distance between an atom of the substrate and one of the film.", "interface_dipole_eV": "How far joining raises the film's levels against the substrate's, from where a common vacuum level puts them."}, "search": ["the learned potential PET-MAD, with D3's dispersion, relaxed 32 placings, and has a work of separation of 1.10 J/m² for this one", "InP ends, before relaxing and in one cell of its face, in InP, InP at 2.1 Å", "MgAl₂O₄ ends, before relaxing and in one cell of its face, in AlO, O at 0.3 Å, Mg₂Al₂O₄ at 1.6 Å, Al₂O₂ at 2.9 Å (the cut goes through a plane of Al₂O₂, and leaves it partly filled, with AlO)"], "other_endings": [], "bonding": "shortest distance across 2.16 Å (O–In, the film's atom first); contacts within 1.17 times their covalent radii and 0.7 Å of both atoms' shortest: O–In 4.1 per nm² at 2.16–2.28 Å, Mg–P 2.0 per nm² at 2.89 Å", "structure": {"cell_A": [[0.0, 5.886, 0.0], [-8.324, 0.0, 0.0], [0.0, 0.0, 56.0]], "symbols": "In P In P In P In P In P In P In P In P In P In P In P In P In P In P In P In P In P In P In P In P In P In P O Al O Mg Mg Al Al O O O O O O Al Al O O Mg Mg Al Al O O O O O O Al Al O O Mg Mg Al Al O O O O O O Al Al O O Mg Mg Al Al O O O O O O Al Al O O Mg Mg Al Al O O O O O O Al Al O O Mg Mg Al Al O O O O O O Al Al O O Mg Mg Al Al O O O O O Al O", "substrate_atoms": 44, "positions_from_the_learned_potential_A": [[-4.16, 5.47, 7.48], [-2.08, 4.23, 6.82], [-2.08, 2.93, 9.04], [-4.16, 1.47, 9.14], [-4.16, 5.87, 11.24], [-2.08, 4.38, 11.18], [-2.08, 2.94, 13.28], [-4.16, 1.47, 13.28], [-4.16, 0.0, 15.36], [-2.08, 4.41, 15.36], [-2.08, 2.94, 17.44], [-4.16, 1.47, 17.44], [-4.16, 0.0, 19.53], [-2.08, 4.41, 19.53], [-2.08, 2.94, 21.61], [-4.16, 1.47, 21.61], [-4.15, 0.0, 23.69], [-2.09, 4.38, 23.72], [-2.08, 2.95, 25.85], [-4.16, 1.46, 25.79], [-4.31, 5.59, 27.61], [-2.05, 4.32, 28.02], [-0.0, 5.47, 7.48], [-6.24, 4.23, 6.82], [-6.24, 2.93, 9.04], [-8.32, 1.47, 9.14], [-8.32, 5.87, 11.24], [-6.24, 4.38, 11.18], [-6.24, 2.94, 13.28], [0.0, 1.47, 13.28], [0.0, 0.0, 15.36], [-6.24, 4.41, 15.36], [-6.24, 2.94, 17.44], [0.0, 1.47, 17.44], [0.0, 0.0, 19.53], [-6.24, 4.41, 19.53], [-6.24, 2.94, 21.61], [0.0, 1.47, 21.61], [-0.01, 5.86, 23.66], [-6.23, 4.41, 23.68], [-6.24, 2.97, 25.8], [-8.32, 1.49, 25.68], [-8.21, 5.69, 27.54], [-6.3, 4.16, 28.02], [-0.45, 0.81, 49.18], [-2.08, 0.79, 48.74], [-3.9, 0.79, 48.81], [-7.28, 0.79, 47.88], [-1.14, 3.73, 47.55], [-4.23, 5.36, 47.47], [-4.23, 2.11, 47.47], [-2.27, 2.16, 47.54], [-6.01, 2.3, 47.55], [-2.26, 5.3, 47.55], [-6.01, 5.17, 47.55], [-3.95, 0.79, 46.21], [-4.2, 3.74, 46.53], [-6.26, 3.73, 46.4], [-2.01, 0.79, 46.12], [-0.11, 0.79, 46.12], [-8.17, 3.73, 46.14], [-3.08, 3.73, 44.85], [-5.3, 0.79, 44.79], [-8.25, 2.26, 44.84], [-8.25, 5.21, 44.84], [-6.36, 5.02, 44.82], [-1.9, 5.35, 44.8], [-6.35, 2.45, 44.82], [-1.9, 2.12, 44.8], [-8.17, 3.73, 43.57], [-0.09, 0.79, 43.57], [-2.05, 0.79, 43.43], [-6.21, 3.73, 43.43], [-4.25, 3.73, 43.29], [-4.01, 0.79, 43.29], [-7.21, 0.79, 42.03], [-1.05, 3.73, 42.03], [-4.13, 5.2, 42.03], [-4.13, 2.26, 42.03], [-2.18, 2.1, 42.03], [-6.08, 2.42, 42.03], [-2.19, 5.37, 42.03], [-6.07, 5.04, 42.03], [-4.01, 0.79, 40.77], [-4.25, 3.73, 40.77], [-6.21, 3.73, 40.63], [-2.05, 0.79, 40.63], [-0.09, 0.79, 40.49], [-8.17, 3.73, 40.49], [-3.05, 3.73, 39.22], [-5.21, 0.79, 39.22], [-8.29, 2.26, 39.22], [-8.29, 5.2, 39.22], [-6.34, 5.04, 39.22], [-1.91, 5.37, 39.22], [-6.35, 2.43, 39.22], [-1.91, 2.1, 39.22], [-8.17, 3.73, 37.96], [-0.09, 0.79, 37.96], [-2.05, 0.79, 37.82], [-6.21, 3.73, 37.82], [-4.25, 3.73, 37.68], [-4.01, 0.79, 37.68], [-7.21, 0.79, 36.42], [-1.05, 3.73, 36.42], [-4.13, 5.2, 36.42], [-4.13, 2.26, 36.42], [-2.18, 2.1, 36.42], [-6.08, 2.42, 36.42], [-2.19, 5.37, 36.42], [-6.07, 5.04, 36.42], [-4.01, 0.79, 35.15], [-4.25, 3.73, 35.15], [-6.21, 3.73, 35.02], [-2.05, 0.79, 35.01], [-0.09, 0.79, 34.88], [-8.17, 3.73, 34.88], [-3.03, 3.73, 33.62], [-5.3, 0.79, 33.67], [-8.27, 2.27, 33.61], [-8.27, 5.2, 33.61], [-6.37, 5.02, 33.63], [-1.89, 5.36, 33.66], [-6.36, 2.45, 33.62], [-1.89, 2.11, 33.64], [-8.19, 3.72, 32.24], [-0.09, 0.79, 32.34], [-1.99, 0.79, 32.33], [-6.28, 3.73, 32.07], [-4.13, 3.71, 31.94], [-3.94, 0.79, 32.25], [-7.19, 0.81, 30.72], [-1.15, 3.69, 30.7], [-4.19, 5.31, 31.05], [-4.19, 2.12, 31.0], [-2.26, 2.08, 30.86], [-5.96, 2.31, 30.93], [-2.21, 5.33, 30.98], [-5.97, 5.18, 30.98], [-3.92, 0.72, 29.62], [-2.03, 0.69, 29.67], [-0.32, 0.89, 29.35]], "relaxed_positions_A": [[-4.16, 5.47, 7.48], [-2.08, 4.23, 6.82], [-2.08, 2.93, 9.04], [-4.16, 1.47, 9.14], [-4.16, 5.87, 11.24], [-2.08, 4.38, 11.18], [-2.08, 2.94, 13.28], [-4.16, 1.47, 13.28], [-4.16, 0.0, 15.36], [-2.08, 4.41, 15.36], [-2.08, 2.94, 17.44], [-4.16, 1.47, 17.44], [-4.16, 0.0, 19.53], [-2.08, 4.41, 19.53], [-2.08, 2.94, 21.61], [-4.16, 1.47, 21.61], [-4.16, 0.0, 23.68], [-2.09, 4.39, 23.72], [-2.08, 2.94, 25.84], [-4.17, 1.46, 25.79], [-4.32, 5.6, 27.62], [-2.07, 4.3, 28.04], [-0.0, 5.47, 7.48], [-6.24, 4.23, 6.82], [-6.24, 2.93, 9.04], [-8.32, 1.47, 9.14], [-8.32, 5.87, 11.24], [-6.24, 4.38, 11.18], [-6.24, 2.94, 13.28], [0.0, 1.47, 13.28], [0.0, 0.0, 15.36], [-6.24, 4.41, 15.36], [-6.24, 2.94, 17.44], [0.0, 1.47, 17.44], [0.0, 0.0, 19.53], [-6.24, 4.41, 19.53], [-6.24, 2.94, 21.61], [0.0, 1.47, 21.61], [-0.01, 5.86, 23.65], [-6.24, 4.41, 23.69], [-6.25, 2.96, 25.81], [-8.32, 1.48, 25.7], [-8.23, 5.66, 27.54], [-6.3, 4.14, 28.05], [-0.44, 0.81, 49.19], [-2.07, 0.8, 48.75], [-3.9, 0.8, 48.82], [-7.27, 0.8, 47.9], [-1.13, 3.74, 47.56], [-4.23, 5.36, 47.49], [-4.23, 2.12, 47.48], [-2.26, 2.17, 47.56], [-6.01, 2.31, 47.56], [-2.25, 5.31, 47.57], [-6.01, 5.17, 47.56], [-3.95, 0.8, 46.22], [-4.19, 3.74, 46.55], [-6.26, 3.74, 46.42], [-2.01, 0.8, 46.13], [-0.1, 0.8, 46.14], [-8.16, 3.74, 46.16], [-3.07, 3.74, 44.87], [-5.29, 0.8, 44.81], [-8.25, 2.27, 44.85], [-8.25, 5.21, 44.85], [-6.35, 5.03, 44.84], [-1.9, 5.36, 44.82], [-6.35, 2.45, 44.84], [-1.89, 2.12, 44.82], [-8.16, 3.74, 43.59], [-0.08, 0.8, 43.59], [-2.04, 0.8, 43.45], [-6.2, 3.74, 43.45], [-4.25, 3.74, 43.31], [-4.0, 0.8, 43.31], [-7.21, 0.8, 42.05], [-1.04, 3.74, 42.05], [-4.12, 5.21, 42.05], [-4.12, 2.27, 42.05], [-2.18, 2.11, 42.05], [-6.07, 2.43, 42.05], [-2.18, 5.38, 42.05], [-6.07, 5.05, 42.05], [-4.0, 0.8, 40.78], [-4.25, 3.74, 40.78], [-6.2, 3.74, 40.64], [-2.04, 0.8, 40.64], [-0.08, 0.8, 40.5], [-8.16, 3.74, 40.5], [-3.04, 3.74, 39.24], [-5.2, 0.8, 39.24], [-8.29, 2.27, 39.24], [-8.29, 5.21, 39.24], [-6.34, 5.05, 39.24], [-1.91, 5.37, 39.24], [-6.34, 2.43, 39.24], [-1.9, 2.1, 39.24], [-8.16, 3.74, 37.98], [-0.08, 0.8, 37.98], [-2.04, 0.8, 37.84], [-6.2, 3.74, 37.84], [-4.25, 3.74, 37.7], [-4.0, 0.8, 37.7], [-7.21, 0.8, 36.43], [-1.04, 3.74, 36.43], [-4.12, 5.21, 36.43], [-4.12, 2.27, 36.43], [-2.18, 2.11, 36.43], [-6.07, 2.43, 36.43], [-2.18, 5.38, 36.43], [-6.07, 5.05, 36.43], [-4.0, 0.8, 35.17], [-4.25, 3.74, 35.17], [-6.2, 3.74, 35.03], [-2.04, 0.8, 35.03], [-0.08, 0.8, 34.89], [-8.16, 3.74, 34.89], [-3.03, 3.74, 33.63], [-5.29, 0.8, 33.68], [-8.26, 2.27, 33.62], [-8.26, 5.21, 33.62], [-6.36, 5.02, 33.64], [-1.88, 5.37, 33.67], [-6.36, 2.46, 33.63], [-1.89, 2.12, 33.65], [-8.19, 3.73, 32.26], [-0.08, 0.8, 32.36], [-1.99, 0.79, 32.33], [-6.28, 3.73, 32.08], [-4.13, 3.72, 31.96], [-3.94, 0.8, 32.26], [-7.2, 0.82, 30.72], [-1.15, 3.69, 30.7], [-4.19, 5.32, 31.06], [-4.19, 2.13, 31.01], [-2.25, 2.08, 30.88], [-5.96, 2.32, 30.95], [-2.21, 5.34, 30.99], [-5.96, 5.19, 31.0], [-3.91, 0.73, 29.62], [-2.03, 0.69, 29.69], [-0.33, 0.89, 29.35]], "largest_force_eV_per_A": 0.032}, "notes_on_the_results": {"warnings": ["MgAl₂O₄'s bare levels, and so the dipole, are those of its partly filled plane, and may be far from a real surface's. So may the line-up, where the crystals hardly bond."]}, "run_times": ["structure search with the learned potential PET-MAD and D3 (142 atoms): 394 s on 16 vCPUs (AMD EPYC).", "r²SCAN+rVV10 potentials and edges of a bulk crystal in our DFT code, 2 runs (2 to 14 atoms): 4 to 13 s each on 16 vCPUs (AMD EPYC, Intel Xeon).", "HSE06 band edges of a bulk crystal in our DFT code, 2 runs (2 to 14 atoms): 11 to 19 s each on 16 vCPUs (Intel Xeon).", "r²SCAN+rVV10 relaxation of a slab in our DFT code, 3 runs (44 to 142 atoms): 24 to 291 s each on 16 vCPUs (AMD EPYC, Intel Xeon).", "r²SCAN+rVV10 single point of a slab in our DFT code, 3 runs (44 to 142 atoms): 48 to 153 s each on 16 vCPUs (AMD EPYC)."]}